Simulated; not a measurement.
{"title": "Diffusion of W through ordered TiTaN₂, as an interstitial", "series": ["Guests in ordered TiTaN₂, between the sites", "W in conducting nitrides, between the sites"], "method": "Plane-wave PAW DFT in our DFT code, in a neutral periodic cell of the ideal crystal, of fixed size, at 0 K, with no zero-point energy or spin–orbit coupling. The learned potential PET-OMat-S 1.0 proposed starting structures, and gives none of the values. r²SCAN relaxed them with quicker settings: a 2×2×2 k-mesh, a smearing of 0.2 eV, coarser grids, larger cores for a host's late metals, and plane waves that fade out around 390 eV. r²SCAN's energies are single points at those structures, on a 6×6×6 mesh (interpolated from a coarser one) with that cutoff at 510 eV and a search for lower electronic and magnetic states, and are extrapolated from a smearing of 0.1 eV to none. PBEsol, RPBE and optB86b-vdW gave single points on the coarse mesh, with spin only where r²SCAN has moments and with those structures stretched to each one's own lattice, and take r²SCAN's correction for the mesh. HSE06 did likewise at r²SCAN's lattice, for r²SCAN's lowest form and highest saddle alone, though a hybrid on so coarse a mesh is unreliable in a conductor. Tantalum has 13 valence electrons.", "search": "The potential found 13 forms and tried 59 paths between them. r²SCAN then made 17 relaxations, screened the saddles that could matter by single points, and made 10 climbing-image elastic bands, from bent starts. No saddle's vibrations were calculated. The search lets the guest push out a host atom that stays near, but adds no other defect to the ideal crystal. This is diffusion through the perfect lattice, while in a real film grain boundaries are often much faster.", "definitions": "The migration barrier is the highest saddle of the lowest path found on which the guest can travel without end, over the defect's lowest form. The highest saddle over the guest's own element is the solution energy plus the barrier. The guest comes from body-centred cubic W. A relaxation volume is by how much the defect would swell the crystal at a fixed shape (which the bulk modulus also assumes), and directions are on the conventional cell's three axes.", "known_errors": "Interstitials' barriers in compounds haven't been checked against measurements. In tests, a final mesh 1.6 times as dense moved 9 barriers by 0.01 eV on average (0.4% of their size, and 0.03 eV at most), and 21 vacancies' formation energies by 0.03 eV on average (1.4% of their size, and 0.13 eV at most). Cells of twice the size moved 14 barriers by 0.09 eV on average (3.0% of their size, and 0.39 eV at most), and 12 vacancies' formation energies by 0.07 eV on average (2.3% of their size, and 0.29 eV at most). VASP in our DFT code's place moved 7 barriers by 0.01 eV on average (0.3% of their size, and 0.02 eV at most), and 4 vacancies' formation energies by 0.01 eV on average (0.3% of their size, and 0.02 eV at most). The search can miss a lower path or form. Of 53 routes that a test searched again, twice as hard and with other potentials, 4 ended with a saddle or a resting form over 0.1 eV lower, and 2 with one that much higher, by up to 23% of the barrier. ", "host": {"name": "ordered TiTaN₂", "structure": "rock salt with its two metals in the γ-LiFeO₂ order, as a model of the random alloy", "space_group": "I4_1/amd (141)", "r²SCAN lattice constants, Å": [4.319, 4.319, 8.647], "r²SCAN bulk modulus, GPa": 322, "supercell": "128 sites, at least 12.22 Å from their images", "formation energy, eV per atom": {"r²SCAN": -1.5, "PBEsol": -1.53, "RPBE": -1.12, "optB86b-vdW": -1.53}, "r²SCAN mean Bader charges, e": {"Ti": 1.74, "Ta": 2.06, "N": -1.9}}, "values": {"migration barrier, eV": {"r²SCAN": 1.59, "PBEsol": 1.3, "RPBE": 1.28, "optB86b-vdW": 1.31, "HSE06": 1.85}, "solution energy, eV": {"r²SCAN": 9.06, "PBEsol": 9.85, "RPBE": 8.98, "optB86b-vdW": 9.42}, "highest saddle over the guest's own element, eV": {"r²SCAN": 10.65, "PBEsol": 11.14, "RPBE": 10.27, "optB86b-vdW": 10.73}, "directions": "That barrier is for travel along [1 0 0] or any equivalent.", "migration barrier in all three dimensions, eV": {"r²SCAN": 1.82, "PBEsol": 1.3, "RPBE": 1.5, "optB86b-vdW": 1.34}, "agreement": "r²SCAN, PBEsol, RPBE and optB86b-vdW put the migration barrier from 1.28 to 1.59 eV, a spread of 19% of r²SCAN's value."}, "rates": {"about": "Each is log₁₀ of a rate in s⁻¹, as ν exp(−E/kT) with that functional's energy. ν is 4.7 THz, the frequency in a sine-shaped well of the limiting hop's r²SCAN height, length and mass. That leaves out the entropy and the number of equivalent hops, which can add two or more decades, and an error of 0.1 eV is 0.75 decades at 400 °C.", "one interstitial's passages over the highest saddle": {"100 °C": {"r²SCAN": -8.8, "PBEsol": -4.8, "RPBE": -4.7, "optB86b-vdW": -5.0}, "400 °C": {"r²SCAN": 0.8, "PBEsol": 3.0, "RPBE": 3.1, "optB86b-vdW": 2.9}, "800 °C": {"r²SCAN": 5.2, "PBEsol": 6.6, "RPBE": 6.6, "optB86b-vdW": 6.5}}}, "the lowest form, in r²SCAN": {"form": "The guest lies off the sites, 1.02 Å from the nearest. Empty or shared site: Ti (1.0 Å from the guest). An atom of Ti (2.3 Å from the guest) lies off the sites, 1.95 Å from an atom of N.", "guest's nearest atoms' distances, Å": {"N": [2.0, 2.01, 2.04], "Ti": [2.26, 2.51], "Ta": [2.55, 2.56]}, "guest's Bader charge, e": 0.42, "guest's Bader volume, Å³": 13.6, "guest's moment, μB": 0.0, "relaxation volume, Å³": 25.9, "atoms around the guest (x y z from it, Å)": "N 0.56 -0.51 -1.85; N -1.89 -0.49 0.50; N 0.52 1.89 0.55; Ti 1.27 -1.31 1.32; Ti -1.73 -0.62 -1.72; Ta -1.72 1.76 0.69; Ta 0.69 1.77 -1.72; N -1.59 1.67 -1.62; Ta -1.40 -2.59 0.60; Ta 0.58 -2.61 -1.40; Ta -1.40 -0.59 2.61; Ti 2.63 -0.57 -1.37; Ti 0.57 1.43 2.61; Ta 2.62 1.42 0.59; N 0.71 -0.66 3.07; N 3.08 -0.70 0.71; N 0.72 -3.09 0.72"}, "the highest saddle, in r²SCAN": {"on a hop in which": "an atom of Ti moves 1.34 Å and the guest moves 1.21 Å", "guest's nearest atoms' distances, Å": {"N": [1.95, 2.0, 2.23, 2.23], "Ti": [2.15], "Ta": [2.49]}, "guest's Bader charge, e": 0.71, "guest's Bader volume, Å³": 12.6, "guest's moment, μB": 0.0, "relaxation volume, Å³": 24.7, "atoms around the guest (x y z from it, Å)": "N 0.00 -0.68 1.82; N 0.00 1.85 -0.77; Ti 0.00 -1.52 -1.52; N 1.96 -0.73 -0.77; N -1.96 -0.73 -0.77; Ta 0.00 1.79 1.74; Ti 2.16 -0.56 1.48; Ti -2.17 -0.56 1.48; Ta 2.17 1.54 -0.60; Ta -2.17 1.54 -0.60; Ta 0.00 -2.76 1.40; N 2.18 1.59 1.60; N -2.18 1.59 1.60; N 0.00 -0.51 -3.15; Ti 0.00 1.55 -2.84; N 0.00 -3.22 -0.68"}, "path": {"about": "Energies here are r²SCAN's with the quicker settings, over form A, which is the lowest with the final ones. These hops can be repeated without end, and each round advances the guest by 2.16 Å along [1 0 0] on average.", "forms": {"A": {"energy, eV": 0.0, "form": "The guest lies off the sites, 1.02 Å from the nearest. Empty or shared site: Ti (1.0 Å from the guest). An atom of Ti (2.3 Å from the guest) lies off the sites, 1.95 Å from an atom of N."}}, "hops": [{"from": "A", "to": "A", "in which": "an atom of Ti moves 1.34 Å and the guest moves 1.21 Å", "top, eV": 1.61}, {"from": "A", "to": "A", "in which": "the guest moves 1.34 Å, an atom of Ti moves 1.02 Å and an atom of Ti moves 1.01 Å", "top, eV": 1.47}]}, "run_times": ["r²SCAN relaxation of the perfect supercell, in our DFT code (128 atoms): 82 s on 16 vCPUs (AMD EPYC).", "r²SCAN single points at the full cutoff, on the fine mesh with a search for lower electronic states, and on the coarse mesh, in our DFT code, 5 runs (128 to 129 atoms): 625 to 967 s each on 32 vCPUs (AMD EPYC).", "single points in PBEsol, RPBE, optB86b-vdW, in our DFT code, 2 runs (128 to 129 atoms): 118 to 925 s each on 8 vCPUs (AMD EPYC).", "relaxations of a reference crystal or molecule in each functional, in our DFT code, 10 runs (1 to 8 atoms): 5 to 110 s each on 8 vCPUs (AMD EPYC).", "a search for forms and paths with the learned potential PET-OMat-S 1.0, which only proposes structures (129 atoms): 1,037 s on 8 vCPUs (AMD EPYC).", "a stretch of the search for the lowest path, which is many r²SCAN relaxations and elastic bands, in our DFT code, 4 runs (129 atoms): 666 to 3,384 s each on 16 vCPUs (AMD EPYC).", "single points in HSE06, in our DFT code (129 atoms): 50 s on one H200."]}